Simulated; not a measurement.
{"formula": "Fr3BAsP", "space_group": "Cc", "property": "orbital make-up of the electronic states", "method": {"name": "r²SCAN+rVV10, with Löwdin's projections of the states", "program": "our DFT code", "known_error": "In our tests on 61 crystals, our DFT code and VASP agreed within 0.05 eV on a centre and 1 point on a share nine times in ten, but another choice of orbitals often changes a share by 10 to 60% of itself, and typically moves a centre by 0.1 eV, or by 0.3 for an early metal's d and 0.7 for a metal's p."}, "notes": ["Our DFT code projects the states on free atoms' orbitals, made orthogonal by Löwdin's method, and our own script averages over energy, so counts and shares are approximate.", "A shell's centre is the mean energy of the middle 80% of its filled states, over all its element's atoms, and its marks are the means around their 10% and 90% points. Its count includes its share of the bonds, so a formally empty shell has one too.", "Energies are from the valence-band top, and states are counted down to −17 eV. A shell may have gaps between its marks, so its centre is a mean and needn't be a level. Weight in a distant band can pull a mark far out, and the centre too.", "The shares of the highest filled and the lowest empty state are means over any states that are degenerate with them. Those within 0.3 eV can differ, since a flatter band nearby can outweigh that state.", "The values leave out spin–orbit coupling.", "The remaining notes are on the crystal's structure and ground state.", "Nearly all the compounds of Fr from which the hull is built are copies of like elements' compounds, so a missing competing phase is likelier than usual.", "The gap in r²SCAN+rVV10 is typically 20 to 30% too narrow, by our tests."], "caution": "Some of these results are doubtful; see the notes after them.", "values": {"filled_shells": {"B 2p": {"electrons_per_atom": 2.5, "centre_eV": null, "lower_mark_eV": null, "upper_mark_eV": -1.6}, "As 4s": {"electrons_per_atom": 1.6, "centre_eV": -9.42, "lower_mark_eV": -11.0, "upper_mark_eV": -3.6}, "As 4p": {"electrons_per_atom": 4.2, "centre_eV": -1.28, "lower_mark_eV": -4.2, "upper_mark_eV": -0.1}, "P 3p": {"electrons_per_atom": 4.1, "centre_eV": -1.54, "lower_mark_eV": -4.5, "upper_mark_eV": -0.2}}, "shares_within_0.3_eV_of_the_valence_band_top_percent": {"As 4p": 52, "P 3p": 39, "the rest": 9}, "shares_within_0.3_eV_of_the_conduction_band_bottom_percent": {"As 4s": 7, "B 2p": 3, "P 3p": 1, "As 4p": 1, "the rest": 88}, "shares_of_the_highest_filled_state_percent": {"As 4p": 53, "P 3p": 40, "the rest": 7}, "shares_of_the_lowest_empty_state_percent": {"As 4s": 8, "P 3p": 1, "As 4p": 1, "the rest": 90}}, "structure": {"cell": {"a": 10.05, "b": 9.866, "c": 10.034, "beta": 109.39}, "sites": [["Fr", "4a", 0, 0.0494, 0], ["Fr", "4a", 0.1004, 0.4488, 0.0367], ["Fr", "4a", 0.3, 0.1621, 0.7706], ["B", "4a", 0.3065, 0.2092, 0.2643], ["As", "4a", 0.1826, 0.2109, 0.3692], ["P", "4a", 0.4237, 0.2129, 0.1667]], "relaxed_in": "r²SCAN+rVV10", "starting_structure": "a guess, made by putting other elements into another crystal's structure, with its cell estimated from like compounds, by learned potentials and a fit to DFT's volumes"}, "ground_state": {"method": "r²SCAN+rVV10", "program": "our DFT code", "energy_above_hull_meV_per_atom": 0, "magnetic_order": "none"}, "notes_on_the_results": {"notes": ["Part of B 2p lies far down, among the s bands, which pull its lower mark down to −9.8 eV, and can pull its centre too, which comes out at −3.63 eV, so neither is given as a value.", "The rest of the states lies in shells that aren't named, such as most elements' outer s, or in no orbital, as between the atoms. At the conduction-band bottom it is so large that the named shells are a poor description. Most metals' empty p shells aren't projected on, so their neighbours' counts and shares take in part of that weight."]}, "run_times": {"this_property": ["Our DFT code, r²SCAN+rVV10 single point with density of states (12 atoms, 48 k-points, 384-point k-mesh for the density of states): 2.5 min on 16 vCPUs (Intel Xeon)."]}}